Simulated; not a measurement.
{"formula": "Pb4Hf2Nb2O13", "space_group": "P1", "property": "Bader charges", "method": {"name": "r²SCAN, with Bader's analysis of the density", "program": "our DFT code", "known_error": "In our tests on over 100 crystals, our DFT code's and VASP's mean charges of an element differed by 0.01 e in the median, and by about 0.3 e at most, in perchlorates, where our DFT code's match a calculation with all the electrons."}, "notes": ["Sites are numbered by element in the order of the structure's list, and are given only where an element's atoms differ by 0.05 e or more.", "A Bader charge is not an oxidation state: in a salt it's usually smaller, and in an alloy it also counts how the atoms share the space.", "Our own script averages the atoms' charges, and gives any maximum of the density on a bond between two like atoms of a non-metal or metalloid to those atoms.", "The values leave out spin–orbit coupling.", "The remaining notes are on the crystal's structure and ground state.", "The gap in r²SCAN is typically 20 to 30% too narrow, by our tests.", "With spin–orbit coupling a gap in r²SCAN is usually too narrow, so it needn't be nearer the real one than the gap without."], "values": {"mean_charges_e": {"Pb": 1.38, "Hf": 2.73, "Nb": 2.89, "O": -1.29}, "charges_of_unlike_sites_e": {"O1": -1.32, "O2": -1.35, "O3": -1.23, "O4": -1.28, "O5": -1.3, "O6": -1.28, "O7": -1.32, "O8": -1.21, "O9": -1.35, "O10": -1.3, "O11": -1.24, "O12": -1.32, "O13": -1.28}, "mean_basin_volumes_Å3": {"Pb": 22.8, "Hf": 9.9, "Nb": 9.1, "O": 13.9}}, "structure": {"cell": {"a": 7.582, "b": 7.588, "c": 7.588, "alpha": 89.53, "beta": 60.09, "gamma": 60.01}, "sites": [["Pb", "1a", 0, 0, 0], ["Pb", "1a", 0.0384, 0.9288, 0.4755], ["Pb", "1a", 0.498, 0.0012, 0.0036], ["Pb", "1a", 0.5587, 0.4657, 0.9226], ["Hf", "1a", 0.0427, 0.4603, 0.4602], ["Hf", "1a", 0.5445, 0.4576, 0.4581], ["Nb", "1a", 0.0287, 0.4815, 0.9664], ["Nb", "1a", 0.5244, 0.9692, 0.4833], ["O", "1a", 0.1821, 0.375, 0.1355], ["O", "1a", 0.272, 0.5523, 0.4099], ["O", "1a", 0.2959, 0.1428, 0.7705], ["O", "1a", 0.2944, 0.5122, 0.782], ["O", "1a", 0.3166, 0.1387, 0.3783], ["O", "1a", 0.4159, 0.7817, 0.5188], ["O", "1a", 0.6828, 0.1338, 0.378], ["O", "1a", 0.7755, 0.0938, 0.8525], ["O", "1a", 0.7783, 0.3963, 0.5534], ["O", "1a", 0.7938, 0.7872, 0.5213], ["O", "1a", 0.7975, 0.7713, 0.1407], ["O", "1a", 0.8116, 0.3745, 0.1328], ["O", "1a", 0.915, 0.5135, 0.7829]], "relaxed_in": "r²SCAN", "starting_structure": "a guess, made by putting other elements into another crystal's structure, and relaxing or resizing it with learned potentials"}, "ground_state": {"method": "r²SCAN", "program": "our DFT code", "energy_above_hull_meV_per_atom": 0, "magnetic_order": "none"}, "run_times": {"this_property": ["Our DFT code, r²SCAN single point with Bader charges (21 atoms, 5×5×5 k-mesh): 47 s on 16 vCPUs (Intel Xeon)."]}}